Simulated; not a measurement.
{"formula": "Na2LiBe2H7", "space_group": "P-42_1m", "property": "band gap", "method": {"name": "HSE06, without phonons or spin–orbit coupling, but for the values that name the coupling", "program": "dft", "known_error": "In our tests on crystals other than halides to which it gave 4 to 6 eV, HSE06 missed 14 measured band gaps by 0.4 eV on average, nearly always too narrow, and 28 edges of absorption by as much, either way."}, "notes": ["HSE06's band edges were sought on its k-mesh, at points where the ground state's bands lie at or near their edges, and where its own levels pointed to a narrower gap. So a place that symmetry doesn't fix is usually taken from those bands, and is only rough.", "Coordinates of k are in the reciprocal axes of the conventional cell."], "structure": {"cell": {"a": 7.209, "c": 4.667}, "sites": [["Na", "4e", 0.1648, 0.6648, 0.4885], ["Li", "2a", 0, 0, 0], ["Be", "4e", 0.3661, 0.8661, 0.0675], ["H", "2c", 0, 0.5, 0.8229], ["H", "4e", 0.3578, 0.8578, 0.7649], ["H", "8f", 0.0742, 0.1999, 0.7898]], "relaxed_in": "r²SCAN", "starting_structure": "a guess, made by putting other elements into another crystal's structure, and relaxing or resizing it with learned potentials"}, "values": {"band_gap_eV": 5.94, "gap_type": "indirect", "valence_top_at": "near k = (0.23, 0, 0)", "conduction_bottom_at": "Z", "least_direct_gap_eV": 6.11, "least_direct_gap_at": "near k = (0.08, 0, 0)", "band_gap_with_spin_orbit_eV": 5.94}, "ground_state": {"method": "r²SCAN", "program": "dft", "energy_above_hull_meV_per_atom": 0, "band_gap_eV": 5.3, "magnetic_order": "none"}, "notes_on_the_results": {"notes": ["Spin–orbit coupling doesn't change the gap in r²SCAN on this structure, and so is taken not to change HSE06's."]}, "run_times": {"this_property": ["HSE06 single point with band energies (24 atoms, 36 k-points, bands at 7 k-points): 25 s on 16 vCPUs (Intel Xeon).", "r²SCAN+SOC single point with band energies (24 atoms, 48 k-points, with a search for the band edges over many further k-points): 23 s on 16 vCPUs (Intel Xeon).", "Together these used 13 vCPU-minutes.", "Of these, the runs added for a study of the band edges with spin–orbit coupling (methods run: r²SCAN+SOC) used 6.1 vCPU-minutes.", "A calculation may also rest on runs that weren't added for it."]}}